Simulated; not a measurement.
{"formula": "Fr4TeSe", "space_group": "P4/mmm", "property": "Bader charges", "method": {"name": "r²SCAN+rVV10, with Bader's analysis of the density", "program": "our DFT code", "known_error": "In our tests on over 100 crystals, our DFT code's and VASP's mean charges of an element differed by 0.01 e in the median, and by about 0.3 e at most, in perchlorates, where our DFT code's match a calculation with all the electrons."}, "notes": ["A Bader charge is not an oxidation state: in a salt it's usually smaller, and in an alloy it also counts how the atoms share the space.", "Our own script averages the atoms' charges, and gives any maximum of the density on a bond between two like atoms of a non-metal or metalloid to those atoms.", "The values leave out spin–orbit coupling.", "The remaining notes are on the crystal's structure and ground state.", "Nearly all the compounds of Fr from which the hull is built are copies of like elements' compounds, so a missing competing phase is likelier than usual.", "The gap in r²SCAN+rVV10 is typically 20 to 30% too narrow, by our tests."], "values": {"mean_charges_e": {"Fr": 0.73, "Te": -1.44, "Se": -1.48}, "mean_basin_volumes_Å3": {"Fr": 47.3, "Te": 63.3, "Se": 51.5}}, "structure": {"cell": {"a": 6.161, "c": 8.822}, "sites": [["Fr", "4i", 0, 0.5, 0.2629], ["Te", "1a", 0, 0, 0], ["Se", "1d", 0.5, 0.5, 0.5]], "relaxed_in": "r²SCAN+rVV10", "starting_structure": "a guess, made by putting other elements into another crystal's structure, with its cell estimated from like compounds, by learned potentials and a fit to DFT's volumes"}, "ground_state": {"method": "r²SCAN+rVV10", "program": "our DFT code", "energy_above_hull_meV_per_atom": 28, "magnetic_order": "none"}, "notes_on_the_results": {"notes": ["The basins leave out 9% of the cell, where the density is under 0.001 electrons per bohr³."]}, "run_times": {"this_property": ["Our DFT code, r²SCAN+rVV10 single point with Bader charges (6 atoms, 108 k-points): 28 s on 4 vCPUs (Intel Xeon)."]}}